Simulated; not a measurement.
{"material": "P6₃/mmc MnTe(11-20) on R-3m CaCN₂(11-20)", "family": "junctions of semiconductors and insulators", "design": {"substrate": "CaCN2", "film": "MnTe", "fit": 1}, "method": "One abrupt interface between two stoichiometric slabs in vacuum, at 0 K, with the film strained to the substrate. Indices are on the axes of each space group's standard setting. Each crystal was relaxed beforehand in r²SCAN+rVV10 in VASP. The learned potential PET-MAD ranked its faces and endings, and with D3 chose the arrangement, and but for magnetic metals and some other magnets set the film's thinning and inner displacements and each slab's far face, which DFT holds as they are. r²SCAN+rVV10 in our DFT code (PAW, 480 eV, dipole correction) relaxed up to 6 Å on each side of the interface, and the same atoms of each slab alone, for up to three pairs of endings. The values are those of the pair with the highest work of separation less the cost of its two cuts, which is the potential's less what the bare slabs gain in DFT. Band edges are those of the unstrained bulk crystals in HSE06, plus any spin–orbit shift from r²SCAN in VASP, lined up by the atoms' potentials in each slab's middle, and followed to the interface along any field there.", "check_against_measurements": {"summary": "The valence offsets were compared with published measurements on 103 pairs, whatever face was measured, and the conduction offsets on 40, many of them derived from measured gaps. They were 0.91 and 0.93 eV off (root mean square). Half of the valence offsets were within 0.38 eV, but 19 missed by over 1 eV, and the worst by 3.9 eV. Sorted afterwards, those with a face that is said to be made neutral by a partly filled plane, or with a warning of a field, did no better than predicting no change, and those with a gap of over 6 eV were about 1.2 eV off. The work and the dipole are unchecked. About a fifth of the library was added after this comparison: most of its magnets, ordered alloys and semimetals, every crystal of over 24 atoms, and those with Pr, Nd or a noble gas.", "properties": {"valence offset": {"bar": "missed, with a mean error in a change of 0.92 eV, against a bar of 0.35 and 1.76 for predicting no change", "least_change_taken_as_resolved": "0.95 eV"}, "conduction offset": {"bar": "missed, with a mean error in a change of 0.70 eV, against a bar of 0.35 and 1.42 for predicting no change", "least_change_taken_as_resolved": "0.95 eV"}}}, "known_limit": "Our DFT code often warns that a k-mesh, which is shifted off Γ, lacks the crystal's symmetry. For 107 bulk crystals with that warning, the HSE06 gaps were within 0.1 eV of VASP's. Its effect on the slabs is untested.", "warnings": ["HSE06 can miss a magnet's gap by over 1 eV. It makes those of iron(III)'s and chromium(III)'s oxides too wide, and those of manganese(II)'s compounds too narrow.", "Nothing tests how far the two crystals would react in time, or whether this interface could be grown. Other faces, endings or oxygen contents can give very different values."], "caution": "Some of these results are doubtful; see the notes after them.", "substrate": {"formula": "CaCN2", "space_group": "R-3m", "lattice_lengths_A": [3.667, 3.667, 14.834], "face": "(11-20)", "cells_in_the_ending": 1, "outer_planes_before_relaxing": "CaCN₂, CaCN₂ at 1.8 Å", "on_the_relaxed_bare_face": "each element's outermost atom lies at a depth of 0.0 Å for C, 0.0 Å for N and 0.1 Å for Ca", "hse06_gap_eV": 4.85, "r2scan_rvv10_gap_without_spin_orbit_coupling_eV": 3.92, "spin_orbit_coupling_included": false, "bare_ionisation_energy_eV": 5.18, "bare_electron_affinity_eV": 0.32}, "film": {"formula": "MnTe", "space_group": "P6_3/mmc", "lattice_lengths_A": [4.113, 4.113, 6.571], "face": "(11-20)", "cells_in_the_ending": 1, "outer_planes_before_relaxing": "Mn₂Te₂, Mn₂Te₂ at 2.1 Å", "on_the_relaxed_bare_face": "each element's outermost atom lies at a depth of 0.0 Å for Te and 0.7 Å for Mn", "space_group_note": "The group is that without the spins. The cell was relaxed in a magnetic order of lower symmetry.", "note": "The lattice lengths are the unstrained crystal's, and the bare levels the strained film's.", "hse06_gap_eV": 1.07, "r2scan_rvv10_gap_without_spin_orbit_coupling_eV": 0.75, "spin_orbit_coupling_included": true, "bare_ionisation_energy_eV": 5.0, "bare_electron_affinity_eV": 3.94}, "fit": "2 cells of MnTe(11-20) on 3 of CaCN₂(11-20), with [0001] along [2-201], in 94.2 Å² and 208 atoms; the film is strained by +2.9% and −2.2% in the plane and −0.1% along its normal", "values": {"valence_offset_eV": 2.15, "conduction_offset_eV": -1.64, "work_of_separation_J_per_m2": 0.52, "shortest_distance_across_A": 2.11, "interface_dipole_eV": 1.98, "alignment": "straddling (type I), with the lower conduction edge in MnTe and the higher valence edge in MnTe"}, "standard_errors": {}, "definitions": {"valence_offset_eV": "The film's valence edge less the substrate's.", "conduction_offset_eV": "The film's conduction edge less the substrate's.", "work_of_separation_J_per_m2": "The energy to part the interface into two relaxed slabs, with the film still strained.", "shortest_distance_across_A": "The shortest distance between an atom of the substrate and one of the film.", "interface_dipole_eV": "How far joining raises the film's levels against the substrate's, from where a common vacuum level puts them."}, "search": ["the learned potential PET-MAD, with D3's dispersion, relaxed 32 placings, and has a work of separation of 0.60 J/m² for this one", "CaCN₂ ends, before relaxing and in one cell of its face, in CaCN₂, CaCN₂ at 1.8 Å", "MnTe ends, before relaxing and in one cell of its face, in Mn₂Te₂, Mn₂Te₂ at 2.1 Å", "the potential has no spin, and was given Mg in place of Mn"], "other_endings": [], "bonding": "shortest distance across 2.11 Å (Mn–N, the film's atom first); contacts within 1.17 times their covalent radii and 0.7 Å of both atoms' shortest: Mn–N 2.1 per nm² at 2.11–2.13 Å, Te–Ca 3.2 per nm² at 3.09–3.24 Å, Mn–Ca 1.1 per nm² at 3.65 Å", "magnetism": ["bulk MnTe is antiferromagnetic, with 4.3 µB on Mn, which came lowest from 6 collinear starts in VASP's r²SCAN before it was relaxed, by 33 meV for each magnetic atom; longer and non-collinear orders weren't tried, and the real crystal's may differ", "in our DFT code's spheres, which differ from VASP's, its magnetic atoms nearest the interface have 3.9 to 4.3 µB on Mn, against 4.3 µB on Mn at the bare face; inside the slab they have 4.3 to 4.4 µB on Mn", "MnTe's cells are counted as magnetic ones, and its slab's moments needn't cancel", "MnTe's spin–orbit shifts are for one arbitrary direction of its spins", "with spins started as in the bulk, the joined cell has 0.0 µB, and its parts 0.0"], "moments_of_the_structures_atoms_bohr_magnetons": [-0.0, 0.0, -0.0, -0.0, 0.0, 0.0, -0.0, -0.0, -0.0, -0.0, -0.0, -0.0, 0.0, 0.0, 0.0, 0.0, -0.0, 0.0, -0.0, 0.0, 0.0, -0.0, -0.0, 0.0, -0.0, 0.0, -0.0, -0.0, -0.0, -0.0, -0.0, 0.0, 0.0, 0.0, 0.0, -0.0, 0.0, 0.01, 0.0, 0.01, -0.0, 0.0, -0.0, -0.0, -0.0, 0.0, 0.0, 0.0, 0.0, -0.0, 0.0, 0.0, -0.0, 0.0, 0.0, -0.0, 0.0, -0.0, 0.0, 0.0, 0.0, -0.0, 0.0, -0.0, 0.0, 0.0, 0.0, 0.0, 0.0, -0.0, 0.0, -0.0, 0.0, -0.0, 0.0, -0.0, 0.0, 0.01, -0.0, -0.0, 0.0, 0.0, -0.0, -0.0, -0.0, -0.0, -0.0, -0.0, 0.0, -0.0, -0.0, 0.0, 0.0, -0.0, -0.0, -0.0, -0.0, 0.0, -0.0, 0.0, -0.0, -0.0, -0.0, -0.0, -0.0, -0.0, 0.0, 0.0, -0.0, 0.0, 0.0, 0.0, 0.0, -0.0, 0.0, 0.0, 0.0, -0.0, -0.0, -0.0, 4.36, -4.35, -0.0, -0.0, 4.45, -4.41, 0.0, 0.0, 4.36, -4.37, 0.0, 0.0, 4.38, -4.37, -0.0, -0.0, 4.34, -4.34, -0.0, -0.0, 4.35, -4.34, -0.0, -0.0, 4.34, -4.34, 0.0, -0.0, 4.35, -4.34, -0.0, -0.0, 4.27, -4.34, -0.0, 0.0, 4.36, -4.39, -0.02, -0.01, 3.97, -4.13, 0.01, 0.01, 4.36, -4.35, -0.0, -0.0, 4.45, -4.41, 0.0, 0.0, 4.36, -4.37, 0.0, 0.0, 4.38, -4.37, -0.0, -0.0, 4.34, -4.34, -0.0, -0.0, 4.35, -4.34, -0.0, -0.0, 4.34, -4.34, -0.0, 0.0, 4.35, -4.35, -0.0, -0.0, 4.35, -4.35, -0.0, -0.0, 4.37, -4.34, 0.0, -0.01, 3.89, -4.29, 0.0, -0.0], "structure": {"cell_A": [[2.879, 5.839, 0.0], [-13.258, 5.839, 0.0], [0.0, 0.0, 53.76]], "symbols": "Ca C N N Ca C N N Ca C N N Ca C N N Ca C N N Ca C N N Ca C N N Ca C N N Ca C N N Ca C N N Ca C N N Ca C N N Ca C N N Ca C N N Ca C N N Ca C N N Ca C N N Ca C N N Ca C N N Ca C N N Ca C N N Ca C N N Ca C N N Ca C N N Ca C N N Ca C N N Ca C N N Ca C N N Ca C N N Ca C N N Mn Mn Te Te Mn Mn Te Te Mn Mn Te Te Mn Mn Te Te Mn Mn Te Te Mn Mn Te Te Mn Mn Te Te Mn Mn Te Te Mn Mn Te Te Mn Mn Te Te Mn Mn Te Te Mn Mn Te Te Mn Mn Te Te Mn Mn Te Te Mn Mn Te Te Mn Mn Te Te Mn Mn Te Te Mn Mn Te Te Mn Mn Te Te Mn Mn Te Te Mn Mn Te Te Mn Mn Te Te", "substrate_atoms": 120, "positions_from_the_learned_potential_A": [[-6.62, 2.93, 6.72], [-5.17, 5.84, 6.57], [-4.13, 6.5, 6.58], [-11.59, 5.19, 6.6], [-2.49, 5.84, 8.28], [-6.43, 8.76, 8.42], [-5.32, 9.26, 8.4], [-7.55, 8.26, 8.41], [-6.62, 2.92, 10.26], [-5.19, 5.84, 10.2], [-4.06, 6.32, 10.2], [-11.7, 5.36, 10.21], [-2.5, 5.84, 12.07], [-6.44, 8.76, 12.07], [-5.31, 9.24, 12.07], [-7.57, 8.27, 12.07], [-6.63, 2.92, 13.9], [-5.19, 5.84, 13.9], [-4.06, 6.32, 13.9], [-11.7, 5.35, 13.9], [-2.5, 5.84, 15.73], [-6.44, 8.76, 15.73], [-5.31, 9.24, 15.73], [-7.57, 8.27, 15.73], [-6.63, 2.92, 17.57], [-5.19, 5.84, 17.57], [-4.06, 6.32, 17.57], [-11.7, 5.35, 17.57], [-2.49, 5.85, 19.4], [-6.43, 8.74, 19.35], [-5.33, 9.26, 19.4], [-7.55, 8.23, 19.3], [-3.82, 8.67, 21.28], [-5.28, 5.74, 21.24], [-4.17, 6.25, 21.18], [-11.62, 5.41, 21.33], [-7.75, 6.07, 23.11], [-6.22, 8.99, 23.16], [-8.3, 3.81, 23.83], [-6.98, 8.32, 22.48], [-9.12, 8.76, 6.72], [-10.55, 5.84, 6.57], [-9.51, 6.5, 6.58], [-0.83, 5.19, 6.6], [-7.87, 5.84, 8.28], [-11.81, 8.76, 8.42], [-10.7, 9.26, 8.4], [0.33, 2.42, 8.41], [-9.12, 8.76, 10.26], [-10.57, 5.84, 10.2], [-9.44, 6.32, 10.2], [-0.94, 5.36, 10.21], [-7.88, 5.84, 12.07], [1.44, 2.92, 12.07], [-10.69, 9.24, 12.07], [0.31, 2.44, 12.07], [-9.13, 8.76, 13.9], [-10.57, 5.84, 13.9], [-9.44, 6.32, 13.9], [-0.94, 5.35, 13.9], [-7.88, 5.84, 15.73], [1.44, 2.92, 15.73], [-10.69, 9.24, 15.73], [0.31, 2.44, 15.73], [-9.13, 8.76, 17.57], [-10.57, 5.84, 17.57], [-9.44, 6.32, 17.57], [-0.94, 5.35, 17.57], [-7.86, 5.82, 19.39], [-11.77, 8.77, 19.51], [-10.64, 9.26, 19.55], [0.36, 2.45, 19.48], [-8.87, 8.82, 21.15], [-10.51, 5.93, 21.37], [-9.4, 6.46, 21.42], [-0.85, 5.35, 21.26], [0.15, 0.35, 23.0], [0.95, 3.65, 23.75], [1.68, 4.58, 24.06], [0.2, 2.69, 23.54], [-1.24, 2.93, 6.72], [0.21, 5.84, 6.57], [1.24, 6.5, 6.58], [-6.21, 5.19, 6.6], [-13.25, 5.84, 8.28], [-3.93, 2.92, 8.42], [-2.82, 3.42, 8.4], [-5.05, 2.42, 8.41], [-1.25, 2.92, 10.26], [0.19, 5.84, 10.2], [1.32, 6.32, 10.2], [-6.32, 5.36, 10.21], [-0.0, 0.0, 12.07], [-3.94, 2.92, 12.07], [-2.81, 3.4, 12.07], [-5.07, 2.44, 12.07], [-1.25, 2.92, 13.9], [0.19, 5.84, 13.9], [1.32, 6.32, 13.9], [-6.32, 5.35, 13.9], [-0.0, 0.0, 15.73], [-3.94, 2.92, 15.73], [-2.81, 3.4, 15.73], [-5.07, 2.44, 15.73], [-1.25, 2.92, 17.57], [0.19, 5.84, 17.57], [1.32, 6.32, 17.57], [-6.32, 5.35, 17.57], [0.0, 0.03, 19.39], [-3.96, 2.94, 19.41], [-2.82, 3.4, 19.38], [-5.09, 2.47, 19.43], [-1.31, 2.98, 21.25], [0.26, 5.87, 21.28], [1.38, 6.38, 21.29], [-6.41, 5.26, 21.32], [-2.59, 5.71, 22.99], [-4.04, 2.77, 22.77], [-3.01, 3.43, 22.75], [-2.2, 7.97, 22.77], [-5.18, 8.63, 46.48], [-6.62, 5.71, 46.38], [-1.23, 5.15, 47.18], [-5.37, 3.35, 47.19], [-1.87, 7.18, 45.01], [-3.3, 4.25, 45.01], [-4.7, 6.64, 44.59], [-1.92, 1.86, 44.59], [-5.18, 8.63, 42.5], [-6.62, 5.71, 42.48], [-1.47, 5.23, 42.66], [-5.14, 3.27, 42.66], [-1.87, 7.17, 40.46], [-3.3, 4.25, 40.46], [-4.79, 6.68, 40.46], [-1.82, 1.82, 40.46], [-5.18, 8.63, 38.41], [-6.62, 5.71, 38.41], [-1.48, 5.22, 38.41], [-5.13, 3.28, 38.41], [-1.87, 7.17, 36.36], [-3.3, 4.25, 36.35], [-4.79, 6.68, 36.35], [-1.82, 1.82, 36.35], [-5.18, 8.63, 34.3], [-6.62, 5.71, 34.3], [-1.48, 5.22, 34.3], [-5.13, 3.28, 34.3], [-1.87, 7.17, 32.25], [-3.3, 4.25, 32.25], [-4.79, 6.68, 32.25], [-1.82, 1.82, 32.25], [-5.16, 8.65, 30.23], [-6.57, 5.73, 30.16], [-1.47, 5.26, 30.08], [-5.08, 3.31, 30.12], [-1.79, 7.3, 27.82], [-3.29, 4.35, 27.82], [-4.63, 6.87, 28.12], [-1.81, 1.82, 27.93], [-5.21, 8.91, 25.78], [-6.57, 5.75, 26.68], [-1.37, 5.28, 25.83], [-5.23, 3.56, 25.76], [1.45, 5.71, 46.48], [0.01, 2.79, 46.38], [-7.86, 8.07, 47.18], [-12.0, 6.27, 47.19], [-8.5, 10.1, 45.01], [-9.93, 7.17, 45.01], [-11.32, 9.56, 44.59], [-8.55, 4.78, 44.59], [1.45, 5.71, 42.5], [0.01, 2.79, 42.48], [-8.1, 8.15, 42.66], [-11.77, 6.19, 42.66], [-8.5, 10.09, 40.46], [-9.93, 7.17, 40.46], [1.83, 3.76, 40.46], [-8.45, 4.74, 40.46], [1.45, 5.71, 38.41], [0.01, 2.79, 38.41], [-8.11, 8.14, 38.41], [-11.76, 6.2, 38.41], [-8.5, 10.09, 36.36], [-9.93, 7.17, 36.35], [1.83, 3.76, 36.35], [-8.45, 4.74, 36.35], [1.45, 5.71, 34.3], [0.01, 2.79, 34.3], [-8.11, 8.14, 34.3], [-11.76, 6.2, 34.3], [-8.5, 10.09, 32.25], [-9.93, 7.17, 32.25], [1.83, 3.76, 32.25], [-8.45, 4.74, 32.25], [1.43, 5.7, 30.08], [-0.05, 2.78, 30.13], [-8.13, 8.11, 30.11], [-11.8, 6.16, 30.1], [-8.61, 10.04, 27.9], [-9.92, 7.1, 27.88], [-11.45, 9.46, 28.01], [-8.6, 4.65, 28.13], [1.53, 5.46, 25.98], [-0.07, 2.7, 25.86], [-8.02, 7.89, 25.74], [-11.73, 6.11, 25.76]], "relaxed_positions_A": [[-6.62, 2.93, 6.72], [-5.17, 5.84, 6.57], [-4.13, 6.5, 6.58], [-11.59, 5.19, 6.6], [-2.49, 5.84, 8.28], [-6.43, 8.76, 8.42], [-5.32, 9.26, 8.4], [-7.55, 8.26, 8.41], [-6.62, 2.92, 10.26], [-5.19, 5.84, 10.2], [-4.06, 6.32, 10.2], [-11.7, 5.36, 10.21], [-2.5, 5.84, 12.07], [-6.44, 8.76, 12.07], [-5.31, 9.24, 12.07], [-7.57, 8.27, 12.07], [-6.63, 2.92, 13.9], [-5.19, 5.84, 13.9], [-4.06, 6.32, 13.9], [-11.7, 5.35, 13.9], [-2.5, 5.84, 15.73], [-6.44, 8.76, 15.73], [-5.31, 9.24, 15.73], [-7.57, 8.27, 15.73], [-6.63, 2.92, 17.57], [-5.19, 5.84, 17.57], [-4.06, 6.32, 17.57], [-11.7, 5.35, 17.57], [-2.5, 5.85, 19.43], [-6.44, 8.75, 19.34], [-5.33, 9.26, 19.39], [-7.56, 8.24, 19.3], [-3.84, 8.68, 21.31], [-5.28, 5.75, 21.25], [-4.17, 6.26, 21.19], [-11.64, 5.42, 21.32], [-7.75, 6.03, 23.16], [-6.2, 8.93, 23.12], [-8.27, 3.75, 23.79], [-6.96, 8.26, 22.45], [-9.12, 8.76, 6.72], [-10.55, 5.84, 6.57], [-9.51, 6.5, 6.58], [-0.83, 5.19, 6.6], [-7.87, 5.84, 8.28], [-11.81, 8.76, 8.42], [-10.7, 9.26, 8.4], [0.33, 2.42, 8.41], [-9.12, 8.76, 10.26], [-10.57, 5.84, 10.2], [-9.44, 6.32, 10.2], [-0.94, 5.36, 10.21], [-7.88, 5.84, 12.07], [1.44, 2.92, 12.07], [-10.69, 9.24, 12.07], [0.31, 2.44, 12.07], [-9.13, 8.76, 13.9], [-10.57, 5.84, 13.9], [-9.44, 6.32, 13.9], [-0.94, 5.35, 13.9], [-7.88, 5.84, 15.73], [1.44, 2.92, 15.73], [-10.69, 9.24, 15.73], [0.31, 2.44, 15.73], [-9.13, 8.76, 17.57], [-10.57, 5.84, 17.57], [-9.44, 6.32, 17.57], [-0.94, 5.35, 17.57], [-7.86, 5.82, 19.42], [-11.76, 8.77, 19.48], [-10.63, 9.25, 19.52], [0.37, 2.45, 19.43], [-8.88, 8.81, 21.18], [-10.52, 5.93, 21.37], [-9.4, 6.44, 21.41], [-0.86, 5.36, 21.23], [0.12, 0.36, 23.05], [0.94, 3.65, 23.71], [1.65, 4.59, 24.08], [0.22, 2.71, 23.4], [-1.24, 2.93, 6.72], [0.21, 5.84, 6.57], [1.24, 6.5, 6.58], [-6.21, 5.19, 6.6], [-13.25, 5.84, 8.28], [-3.93, 2.92, 8.42], [-2.82, 3.42, 8.4], [-5.05, 2.42, 8.41], [-1.25, 2.92, 10.26], [0.19, 5.84, 10.2], [1.32, 6.32, 10.2], [-6.32, 5.36, 10.21], [0.0, 0.0, 12.07], [-3.94, 2.92, 12.07], [-2.81, 3.4, 12.07], [-5.07, 2.44, 12.07], [-1.25, 2.92, 13.9], [0.19, 5.84, 13.9], [1.32, 6.32, 13.9], [-6.32, 5.35, 13.9], [0.0, 0.0, 15.73], [-3.94, 2.92, 15.73], [-2.81, 3.4, 15.73], [-5.07, 2.44, 15.73], [-1.25, 2.92, 17.57], [0.19, 5.84, 17.57], [1.32, 6.32, 17.57], [-6.32, 5.35, 17.57], [0.0, 0.02, 19.41], [-3.96, 2.93, 19.39], [-2.82, 3.4, 19.36], [-5.1, 2.47, 19.41], [-1.29, 2.98, 21.27], [0.26, 5.87, 21.26], [1.38, 6.37, 21.27], [-6.41, 5.25, 21.32], [-2.56, 5.72, 23.02], [-4.04, 2.79, 22.72], [-3.02, 3.47, 22.7], [-2.18, 7.96, 22.73], [-5.18, 8.63, 46.29], [-6.62, 5.71, 46.19], [-1.23, 5.15, 46.99], [-5.37, 3.35, 47.0], [-1.87, 7.17, 44.82], [-3.3, 4.25, 44.83], [-4.7, 6.64, 44.4], [-1.92, 1.86, 44.41], [-5.18, 8.63, 42.31], [-6.62, 5.71, 42.29], [-1.47, 5.23, 42.47], [-5.14, 3.26, 42.47], [-1.87, 7.17, 40.28], [-3.3, 4.25, 40.27], [-4.79, 6.68, 40.27], [-1.82, 1.82, 40.28], [-5.18, 8.63, 38.22], [-6.62, 5.71, 38.22], [-1.48, 5.22, 38.22], [-5.13, 3.28, 38.22], [-1.87, 7.17, 36.17], [-3.3, 4.25, 36.17], [-4.79, 6.68, 36.17], [-1.82, 1.82, 36.17], [-5.18, 8.63, 34.12], [-6.62, 5.71, 34.11], [-1.48, 5.22, 34.11], [-5.13, 3.28, 34.12], [-1.87, 7.17, 32.06], [-3.3, 4.25, 32.06], [-4.79, 6.68, 32.06], [-1.82, 1.82, 32.06], [-5.14, 8.64, 30.1], [-6.58, 5.72, 30.07], [-1.47, 5.24, 29.98], [-5.08, 3.32, 30.0], [-1.81, 7.3, 27.78], [-3.29, 4.34, 27.81], [-4.64, 6.87, 28.02], [-1.83, 1.79, 27.89], [-5.19, 8.95, 25.82], [-6.58, 5.75, 26.6], [-1.36, 5.22, 25.87], [-5.24, 3.59, 25.79], [1.45, 5.71, 46.29], [0.01, 2.79, 46.19], [-7.86, 8.07, 46.99], [-12.0, 6.27, 47.0], [-8.5, 10.09, 44.82], [-9.93, 7.17, 44.83], [-11.32, 9.56, 44.4], [-8.55, 4.78, 44.41], [1.45, 5.71, 42.31], [0.01, 2.79, 42.29], [-8.1, 8.15, 42.47], [-11.77, 6.18, 42.47], [-8.5, 10.09, 40.28], [-9.93, 7.17, 40.27], [1.83, 3.76, 40.27], [-8.45, 4.74, 40.28], [1.45, 5.71, 38.22], [0.01, 2.79, 38.22], [-8.11, 8.14, 38.22], [-11.76, 6.2, 38.22], [-8.5, 10.09, 36.17], [-9.93, 7.17, 36.17], [1.83, 3.76, 36.17], [-8.45, 4.74, 36.17], [1.45, 5.71, 34.12], [0.01, 2.79, 34.11], [-8.11, 8.14, 34.11], [-11.76, 6.2, 34.12], [-8.5, 10.09, 32.06], [-9.93, 7.17, 32.06], [1.83, 3.76, 32.06], [-8.45, 4.74, 32.06], [1.42, 5.7, 30.02], [-0.03, 2.78, 30.05], [-8.13, 8.12, 30.01], [-11.8, 6.17, 29.99], [-8.58, 10.03, 27.88], [-9.93, 7.12, 27.87], [-11.43, 9.49, 27.98], [-8.59, 4.68, 28.08], [1.51, 5.48, 25.99], [-0.02, 2.69, 26.0], [-8.0, 7.91, 25.79], [-11.76, 6.14, 25.82]], "largest_force_eV_per_A": 0.076}, "notes_on_the_results": {"warnings": ["The joined cell has rearranged, moving an atom of N in CaCN₂ by 1.8 Å, and another search could end elsewhere."]}, "run_times": ["structure search with the learned potential PET-MAD and D3 (208 atoms): 601 s on 16 vCPUs (AMD EPYC).", "r²SCAN+rVV10 potentials and edges of a bulk crystal in our DFT code, 2 runs (4 atoms): 5 to 6 s each on 16 vCPUs (AMD EPYC).", "HSE06 band edges of a bulk crystal in our DFT code, 2 runs (4 atoms): 8 to 14 s each on 16 vCPUs (AMD EPYC, Intel Xeon).", "r²SCAN+rVV10 relaxation of a slab in our DFT code (208 atoms): 2,230 s on 60 vCPUs (Intel Xeon).", "r²SCAN+rVV10 single point of a slab in our DFT code (208 atoms): 568 s on 60 vCPUs (Intel Xeon).", "r²SCAN+rVV10 relaxation of a slab in our DFT code, 2 runs (88 to 120 atoms): 222 to 1,404 s each on 16 vCPUs (Intel Xeon).", "r²SCAN+rVV10 single point of a slab in our DFT code, 2 runs (88 to 120 atoms): 101 to 302 s each on 16 vCPUs (AMD EPYC)."]}